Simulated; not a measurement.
{"formula": "Nb2Ni2Sn", "space_group": "P4_2/mnm", "property": "plasma frequency and Fermi velocity", "method": {"name": "r²SCAN", "program": "The DFT code and BoltzTraP2 26.3.1", "known_error": "In our tests on 28 metals, its plasma frequencies missed the measured ones by 13% in the median and were mostly too high, most of all in the magnets Fe and FeSn, at 1.7 and 2.6 times the measured."}, "notes": ["BoltzTraP2 interpolated the bands from 1155 irreducible k-points. The sums over the Fermi surface are at 300 K, without spin–orbit coupling. The plasma frequency is Drude's, unscreened. All electrons are taken to have one mean free path λ, which isn't calculated. Correlations that make electrons heavier are left out.", "These are the figures of the magnetic order that is given, and can change much with that order."], "caution": "The crystal's structure or ground state is in some doubt; see the notes after the results.", "structure": {"cell": {"a": 6.842, "c": 6.54}, "sites": [["Nb", "4f", 0.1413, 0.1413, 0], ["Nb", "4g", 0.3032, 0.6968, 0], ["Ni", "8j", 0.3739, 0.3739, 0.1937], ["Sn", "4d", 0, 0.5, 0.25]], "relaxed_in": "r²SCAN", "starting_structure": "a guess, made by putting other elements into another crystal's structure, and relaxing or resizing it with learned potentials"}, "values": {"plasma_frequency_eV": 2.4, "rms_fermi_velocity_1e5_m_per_s": 2.04, "resistivity_times_mean_free_path_1e-16_ohm_m2": 20.1, "lowest_plasma_frequency_eV": 1.78, "highest_plasma_frequency_eV": 2.65, "resistivity_times_mean_free_path_along_best_axis_1e-16_ohm_m2": 17.2, "resistivity_times_mean_free_path_along_worst_axis_1e-16_ohm_m2": 30.1, "spin_polarisation_of_current_percent": 7}, "ground_state": {"method": "r²SCAN", "program": "dft", "energy_above_hull_meV_per_atom": 17, "magnetic_order": "ferromagnetic", "kind_of_order_is_decided_in_this_method": false}, "notes_on_the_results": {"notes": ["The plasma frequency is 2.65 eV in the ab plane and 1.78 along c, with a root mean square of 2.40.", "The resistivity times λ is 17.2 × 10⁻¹⁶ Ω m² in the ab plane and 30.1 along c, with a harmonic mean of 20.1.", "The mean plasma frequency is 1.75 eV for the majority spin and 1.64 eV for the minority spin, which add in squares. In these sums the two spins have 0.28 and 0.53 states per eV and atom, with root-mean-square velocities of 2.52 and 1.73 × 10⁵ m/s. With one relaxation time, the current's spin polarisation is 7%, in favour of the majority spin.", "The remaining notes are on the crystal's structure and ground state.", "The magnetic order is undecided, since the lowest states are too close to rank with confidence. DFT often gives a metal weak moments that the real one lacks, so this one's may not be real."]}, "run_times": {"this_property": ["r²SCAN single point with band energies, 17 runs (20 atoms, 288 k-points, spin-polarised): from 27 s (bands at 36 k-points) to 2.4 min (bands at 160 k-points) on 16 vCPUs, summing to 20 min.", "BoltzTraP2, band interpolation and Boltzmann transport, 5 runs (20 atoms, 24 bands): from 5 s (36 irreducible k-points) to 15 s (1,155 irreducible k-points) on 4 vCPUs (AMD EPYC), summing to 37 s.", "Together these used 5.4 vCPU-hours."]}}